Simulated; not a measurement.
{"series": "Local modes of v_B–H_i(-2) across hosts", "what_changes": "the host", "about": "These values are gathered from the members' own records, and the series may have further members that aren't given here. A pair of members is compared in the methods that have both. The methods disagree on it if two put it in opposite orders, each by more than any stated margin, and it's otherwise too close to tell if one is within that margin. Signs are counted likewise. A percentage is null where the mean size is within the margin. Agreement between methods doesn't show that they're right.", "quantities": [{"quantity": "the harmonic wavenumber of the highest local vibrational mode of the defect's light atoms and their neighbours, in cm⁻¹", "methods_and_checks": ["Plane-wave PAW DFT in VASP, by finite displacements, in cells of 64 to 224 sites. Each method relaxes the defect itself, on one fixed lattice. A mode counts as local only outside the host's phonon bands, so a defect with none may still vibrate faster than one whose mode lies in a gap between them. Another method's value is for the mode that is highest in r²SCAN, though it may not be that method's own highest. It's r²SCAN's value times their ratio, which may be from a smaller cell or fewer k-points. A small v is a vacancy. For modes of H, r²SCAN passed a check against 43 measured lines, mostly stretches, in Si, Ge, III–V and II–VI compounds and oxides. Taking the anharmonic fundamental where one is given, it was 3.3% off on average and 12% at worst, and its changes between defects in one host were 15% off, with the right sign in all 61 that were over 3%. Ten of those stretches have only a harmonic value, which was 5% too high on average. With the same anharmonic shifts, HSE06 was about 4% off (mostly too high), PBEsol 6% (mostly too low) and RPBE 3%."], "members": [{"member": "bulk hexagonal BN", "note": "In r²SCAN it lies 77% above the host's phonon bands. The light atom with the largest share is H (92%), which is nearest to N at 1.06 Å. Its form may be metastable in r²SCAN.", "r²SCAN": 2727.0, "HSE06": 2833.0, "PBEsol": 2382.0, "RPBE": 2593.0}, {"member": "cubic BN", "note": "In r²SCAN it lies 119% above the host's phonon bands. The light atom with the largest share is H (93%), which is nearest to N at 1.05 Å.", "r²SCAN": 2871.0, "HSE06": 2902.0, "PBEsol": 2602.0, "RPBE": 2759.0}, {"member": "zinc-blende BAs", "note": "In r²SCAN it lies 176% above the host's phonon bands. The light atom with the largest share is H (99%), which is nearest to As at 1.51 Å. Its form may be metastable in r²SCAN. It's sensitive to the cell's size.", "r²SCAN": 2019.0, "PBEsol": 1823.0, "RPBE": 1928.0}], "agreement": {"margin": 10.0, "all methods": {"on_each_member's_sign": {"agree": 3, "disagree": 0}, "on_each_pair's_order": {"agree": 3, "disagree": 0}}, "PBEsol against r²SCAN": {"on_each_member's_sign": {"agree": 3, "disagree": 0}, "on_each_pair's_order": {"agree": 3, "disagree": 0}, "mean_difference": -270.0, "mean_absolute_difference_as_percent_of_the_mean_size": 10.6, "mean_absolute_difference_in_changes_between_members_as_percent_of_their_mean_size": 17.5}, "RPBE against r²SCAN": {"on_each_member's_sign": {"agree": 3, "disagree": 0}, "on_each_pair's_order": {"agree": 3, "disagree": 0}, "mean_difference": -112.0, "mean_absolute_difference_as_percent_of_the_mean_size": 4.4, "mean_absolute_difference_in_changes_between_members_as_percent_of_their_mean_size": 5.0}, "HSE06 against r²SCAN": {"on_each_member's_sign": {"agree": 2, "disagree": 0}, "on_each_pair's_order": {"agree": 1, "disagree": 0}, "mean_difference": 68.5, "mean_absolute_difference_as_percent_of_the_mean_size": 2.4, "mean_absolute_difference_in_changes_between_members_as_percent_of_their_mean_size": 52.1}}}]}